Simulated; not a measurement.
{"formula": "YNi3Si", "space_group": "P4mm", "property": "plasma frequency and Fermi velocity", "method": {"name": "r²SCAN", "program": "The DFT code and BoltzTraP2 26.3.1", "known_error": "In our tests on 28 metals, its plasma frequencies missed the measured ones by 13% in the median and were mostly too high, most of all in the magnets Fe and FeSn, at 1.7 and 2.6 times the measured."}, "notes": ["BoltzTraP2 interpolated the bands from 264 irreducible k-points. The sums over the Fermi surface are at 300 K, without spin–orbit coupling. The plasma frequency is Drude's, unscreened. All electrons are taken to have one mean free path λ, which isn't calculated. Correlations that make electrons heavier are left out."], "values": {"plasma_frequency_eV": 4.38, "rms_fermi_velocity_1e5_m_per_s": 3.94, "resistivity_times_mean_free_path_1e-16_ohm_m2": 11.3, "lowest_plasma_frequency_eV": 4.23, "highest_plasma_frequency_eV": 4.67, "resistivity_times_mean_free_path_along_best_axis_1e-16_ohm_m2": 10.5, "resistivity_times_mean_free_path_along_worst_axis_1e-16_ohm_m2": 11.7}, "structure": {"cell": {"a": 3.84, "c": 4.896}, "sites": [["Y", "1a", 0, 0, 0], ["Ni", "1b", 0.5, 0.5, 0.1855], ["Ni", "2c", 0.5, 0, 0.4856], ["Si", "1b", 0.5, 0.5, 0.7301]], "relaxed_in": "r²SCAN", "starting_structure": "a guess, made by putting other elements into a structure that a learned potential had relaxed, and scaling its cell"}, "ground_state": {"method": "r²SCAN", "program": "dft", "energy_above_hull_meV_per_atom": 62, "magnetic_order": "none"}, "notes_on_the_results": {"notes": ["The plasma frequency is 4.23 eV in the ab plane and 4.67 along c, with a root mean square of 4.38. On their own k-mesh, these sums have 0.68 states per eV and atom at the Fermi level.", "The resistivity times λ is 11.7 × 10⁻¹⁶ Ω m² in the ab plane and 10.5 along c, with a harmonic mean of 11.3."]}, "run_times": {"this_property": ["r²SCAN single point with band energies, 3 runs (5 atoms, 588 k-points): from 15 s (bands at 105 k-points) to 22 s (bands at 320 k-points) on 4 vCPUs (AMD EPYC), summing to 55 s.", "BoltzTraP2, band interpolation and Boltzmann transport, 2 runs (5 atoms, 5 bands): 8 s (105 irreducible k-points) and 8 s (264 irreducible k-points) on 4 vCPUs (AMD EPYC).", "Together these used 4.7 vCPU-minutes."]}}